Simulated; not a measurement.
{"property": "nucleation of a metal on a surface: a small cluster, flat against heaped", "metal": "Ru", "atoms": 5, "substrate": "bare IrO₂(110)", "series": ["Ru clusters on bare IrO₂(110), by the number of atoms", "Clusters of 5 atoms on bare IrO₂(110), by the metal", "Clusters of 5 Ru atoms, by the substrate"], "slab": "The slab was cut from the bulk crystal, with 3 trilayers. The lowest is held at the bulk's places. Its cell has 108 atoms. This thin slab shears by about 0.2 Å across its rows, which a thick one may not.", "method": "Plane-wave PAW DFT, with a dipole correction, a 3×3 k-mesh and 0.15 eV of Gaussian smearing, from which the energies are extrapolated to none. r²SCAN+rVV10 (cutoff 570 eV) chose the structures. RPBE (510 eV) and PBEsol (510 eV) relaxed those again wherever they give a value, with no wider search. All are on r²SCAN+rVV10's lattice. In the DFT code each final energy had a search for lower electronic states with collinear spins, which doesn't try every magnetic order. There is no spin–orbit, zero-point or thermal term, and no vibrations were calculated. The free atom is in each method's lowest state, which needn't be the real atom's.", "search": "The learned potentials PET-MAD-S v1.6.0 and PET-OMat-S v1.0.0 (with D3) and a third one relaxed 470 random, grown and altered starts, and any that split or came within 4.3 Å of its periodic image was dropped. r²SCAN+rVV10 at 450 eV on a 2×2 k-mesh shifted off Γ began to relax 24 of their low structures, and went on with 6, of which 2 had the full settings. A potential also chose some of the relaxations' steps, but every structure here ends on DFT's own forces (at most 0.06 eV/Å, or 0.08 in the other relaxed methods).", "definitions": "A cluster is heaped if an atom sits on top of others, or stands over 1.2 Å above one and clearly further from the slab, so an upright one counts. Any other is called flat, and can be tilted, puckered or even three-dimensional. Either may be a saddle. One under which a bond of the slab has parted counts apart, as reacted. Reactions, alloying and defects weren't searched for. But for their difference, the energies are of the lower of flat and heaped, and a positive binding is a gain.", "known_errors": "This method missed our own marks against measurements. In r²SCAN+rVV10, dimers' binding on metals had a median error of 47% (0.09 eV; always guessing the measured median gives 34%), too strong in 6 of 14, with the right sign in 10 of 11 changes over 0.1 eV. Lone atoms' binding, nearly all on metals, had a median error of 26% (0.53 eV; always guessing the measured median gives 15%), too strong in 21 of 26, with the right sign in 48 of 62 changes over 0.1 eV. Whether the flat cluster of six is the lower gave the observed wetting in 50 of 59 pairs, and wrongly said 'wets' in 9 and 'does not wet' in 0, while guessing that metals alone are wetted gets 50. No nitride, silica or passivated face was among these. A search of twice the effort from another seed, on 25 random pairs of this sort, ended over 0.1 eV lower for 8 of 129 structures and as much higher for 1 (by at most 1.2 eV, or 11% of that one's binding against free atoms). It found 6 forms that the first hadn't, and missed 3. With a denser mesh (and a metal one layer thicker) or a wider sheet, the binding per atom of 12 clusters of four against free atoms moved by at most 0.09 eV (2%). Heaped less flat moved by at most 0.11 eV (10% of its mean size), but for one case whose new search missed the lowest heap, by 2.0 eV.", "doubts": ["Some of these results are doubtful; see the notes after them."], "energies_eV": {"heaped less flat, for the whole cluster (positive if flat is lower)": {"r²SCAN+rVV10": -0.38, "RPBE": -0.96, "PBEsol": -0.76}, "binding per atom, against lone adatoms": {"r²SCAN+rVV10": 1.1, "RPBE": 1.31, "PBEsol": 1.46}, "binding of the last atom, against a lone adatom": {"r²SCAN+rVV10": 1.04, "RPBE": 1.6, "PBEsol": 1.62}, "energy per atom over the bulk metal": {"r²SCAN+rVV10": 1.27, "RPBE": 1.27, "PBEsol": 1.52}, "binding per atom, against free atoms": {"r²SCAN+rVV10": 5.4, "RPBE": 4.7, "PBEsol": 6.24}, "binding against two clusters, of 3 and 2 atoms": {"r²SCAN+rVV10": 1.6, "RPBE": 2.13, "PBEsol": 2.43}}, "agreement_on_the_sign": {"heaped less flat, for the whole cluster (positive if flat is lower)": "all 3 methods agree", "binding per atom, against lone adatoms": "all 3 methods agree"}, "structures_in_r²SCAN+rVV10": {"surface_cell_ang": [[11.4, 0.0], [-4.37, 10.52]], "flat": {"shape": "planar", "raised_atoms": 0, "distances_between_neighbours_ang": [2.27, 2.38, 2.43, 2.43, 2.46, 3.07], "each_atom's_nearest_in_the_slab_ang": ["O 1.98", "O 2.00", "O 2.02", "O 2.09", "O 2.05"], "heights_over_the_clean_slab's_highest_atom_but_H_ang": [0.91, 0.98, 0.97, 1.03, 1.01], "largest_move_of_a_slab_atom_but_H_ang": 0.54, "bader_charge_e": 2.35, "atoms'_Hirshfeld_moments_muB": [-2.1, 1.2, -0.3, 1.3, 1.9], "moment_of_the_cell_muB": 0.7, "work_function_eV": 4.7, "binding_within_the_cluster_lifted_off_and_frozen_eV": 12.15, "binding_of_that_frozen_cluster_to_the_slab_eV": 14.45, "distance_to_its_periodic_image_ang": 5.8, "atoms_from_its_middle_ang": ["Ru 3.13 -0.88 -0.07", "Ru -0.72 -1.28 0.00", "Ru 1.08 0.35 -0.01", "Ru -2.58 0.02 0.05", "Ru -0.91 1.79 0.03"], "nearest_slab_atoms_ang": ["O 4.59 0.20 -0.85", "O -1.28 -2.98 -0.87", "O 1.99 1.89 -0.93", "O -0.63 3.61 -0.86", "O -3.92 -1.29 -0.86", "Ir 2.98 -2.28 -2.11", "Ir 0.33 -0.56 -2.26", "Ir -2.28 1.18 -2.18", "O 2.32 -0.41 -2.49", "O -0.29 1.32 -2.49", "O -1.66 -0.69 -2.51", "O -4.29 1.09 -2.00", "O 1.01 -2.44 -2.14", "Ir 3.41 1.22 -2.18", "Ir 0.78 2.96 -2.17", "O 4.98 -2.20 -2.08", "Ir -2.73 -2.30 -2.17", "O -2.95 3.08 -2.12"]}, "heaped": {"shape": "three-dimensional", "raised_atoms": 1, "distances_between_neighbours_ang": [2.23, 2.28, 2.45, 2.45, 2.45, 2.45, 2.56, 2.56], "each_atom's_nearest_in_the_slab_ang": ["O 2.01", "O 2.01", "O 2.01", "O 2.01", "O 4.30"], "heights_over_the_clean_slab's_highest_atom_but_H_ang": [1.07, 1.08, 1.08, 1.07, 2.94], "largest_move_of_a_slab_atom_but_H_ang": 0.56, "bader_charge_e": 2.03, "atoms'_Hirshfeld_moments_muB": [-0.9, 0.8, 0.8, -0.9, 1.3], "moment_of_the_cell_muB": 1.9, "work_function_eV": 4.31, "binding_within_the_cluster_lifted_off_and_frozen_eV": 14.2, "binding_of_that_frozen_cluster_to_the_slab_eV": 12.78, "distance_to_its_periodic_image_ang": 8.2, "atoms_from_its_middle_ang": ["Ru -0.23 1.66 -0.38", "Ru 0.28 -1.63 -0.37", "Ru -1.62 -0.37 -0.37", "Ru 1.62 0.42 -0.38", "Ru -0.05 -0.08 1.50"], "nearest_slab_atoms_ang": ["O -0.30 -3.29 -1.35", "O -2.93 -1.54 -1.35", "O 2.95 1.58 -1.35", "O 0.33 3.33 -1.35", "Ir -1.28 0.90 -2.66", "Ir 1.32 -0.84 -2.66", "O -0.65 -0.98 -2.92", "O 0.69 1.03 -2.99", "O 2.01 -2.74 -2.54", "O -3.30 0.80 -2.54", "O -1.97 2.80 -2.61", "O 3.34 -0.74 -2.61", "Ir 1.77 2.65 -2.66", "Ir -1.73 -2.60 -2.65"]}}, "lone_adatom": {"binding_against_the_free_atom_eV": {"r²SCAN+rVV10": 4.3, "RPBE": 3.4, "PBEsol": 4.79}, "in_r²SCAN+rVV10": {"each_atom's_nearest_in_the_slab_ang": ["O 1.96"], "heights_over_the_clean_slab's_highest_atom_but_H_ang": [0.88], "largest_move_of_a_slab_atom_but_H_ang": 0.54, "bader_charge_e": 0.78, "atoms'_Hirshfeld_moments_muB": [2.4], "moment_of_the_cell_muB": 1.5, "work_function_eV": 5.26}}, "free_atom's_unpaired_electrons": {"r²SCAN+rVV10": 4.0, "RPBE": 4.0, "PBEsol": 4.0}, "bulk_metal_cohesive_energy_eV": {"r²SCAN+rVV10": 6.67, "RPBE": 5.98, "PBEsol": 7.77}, "clean_slab_in_r²SCAN+rVV10": {"work_function_eV": 6.09}, "other_runs": "Those of the lone adatom, the clean slab and the other references are in this pair's record of two atoms, and each smaller cluster's in its own.", "notes_on_the_results": {"doubts": ["Under the lone adatom, a slab atom over 4.5 Å away moved by 0.5 Å, so its energy may include a change of the surface itself.", "Under the flat cluster, a slab atom over 4.5 Å away moved by 0.5 Å, so its energy may include a change of the surface itself.", "Under the heaped cluster, a slab atom over 4.5 Å away moved by 0.5 Å, so its energy may include a change of the surface itself."]}, "run_times": ["relaxations with a learned potential, and not DFT, 5 runs (113 atoms): 2 to 32 s each on one shared H100.", "search for a cluster's structures on the learned potential PET-MAD-S v1.6.0 (113 atoms): 1,302 s on 8 vCPUs (AMD EPYC).", "search for a cluster's structures on the learned potential PET-OMat-S v1.0.0 (113 atoms): 1,068 s on 8 vCPUs (AMD EPYC).", "r²SCAN+rVV10 points of a first look at a cluster, in the DFT code, 14 runs (113 atoms): 168 to 664 s each on 16 vCPUs (AMD EPYC, Intel Xeon, Intel Xeon 6975P-C).", "r²SCAN+rVV10 points of a first look at a cluster (first steps chosen on PET-MAD-S v1.6.0, corrected to them), in the DFT code, 8 runs (113 atoms): 183 to 400 s each on 16 vCPUs (AMD EPYC, AMD EPYC 9755, Intel Xeon).", "r²SCAN+rVV10 points of a first look at a cluster (first steps chosen on PET-OMat-S v1.0.0, corrected to them), in the DFT code, 2 runs (113 atoms): 206 to 227 s each on 16 vCPUs (AMD EPYC, Intel Xeon).", "r²SCAN+rVV10 points that relax a cluster (first steps chosen on PET-MAD-S v1.6.0, corrected to them), in the DFT code, 2 runs (113 atoms): 319 to 1,370 s each on 16 vCPUs (Intel Xeon, Intel Xeon 6975P-C).", "r²SCAN+rVV10 points that relax a cluster (first steps chosen on PET-OMat-S v1.0.0, corrected to them), in the DFT code, 2 runs (113 atoms): 504 to 611 s each on 16 vCPUs (AMD EPYC, AMD EPYC 9755).", "r²SCAN+rVV10 points that relax a cluster, in the DFT code, 2 runs (113 atoms): 540 to 1,193 s each on 16 vCPUs (AMD EPYC, Intel Xeon).", "r²SCAN+rVV10 points that relax a cluster, with the search for lower states, in the DFT code, 2 runs (113 atoms): 2,952 to 3,740 s each on 32 vCPUs (AMD EPYC, Intel Xeon).", "r²SCAN+rVV10 points that relax a cluster, with the search for lower states (first steps chosen on PET-OMat-S v1.0.0, corrected to them), in the DFT code (113 atoms): 6,008 s on 32 vCPUs (AMD EPYC).", "RPBE points that relax a cluster, with the search for lower states, in the DFT code (113 atoms): 2,422 s on 32 vCPUs (Intel Xeon).", "PBEsol points that relax a cluster, with the search for lower states, in the DFT code (113 atoms): 1,726 s on 32 vCPUs (Intel Xeon).", "r²SCAN+rVV10 single points of a cluster lifted off its slab, with the search for lower states, in the DFT code, 2 runs (5 atoms): 1,473 to 1,912 s each on 8 vCPUs (Intel Xeon).", "RPBE points that relax a cluster, with the search for lower states (first steps chosen on PET-OMat-S v1.0.0, corrected to them), in the DFT code (113 atoms): 1,084 s on 32 vCPUs (Intel Xeon).", "PBEsol points that relax a cluster, with the search for lower states (first steps chosen on PET-OMat-S v1.0.0, corrected to them), in the DFT code (113 atoms): 302 s on 32 vCPUs (AMD EPYC)."]}